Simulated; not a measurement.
{"formula": "La3Bi5O12", "space_group": "I-43m", "property": "surface energy and band edges", "of": {"face": "(1 1 0)", "terminations": ["Bi4O4, with 3 O at 1.63 Å beneath it as cut", "3 O, with 2 La at 0.37 Å beneath it as cut"]}, "method": {"name": "r²SCAN on a slab", "program": "dft"}, "notes": ["The slab's two sides differ, so its energy and stress are their means, and any pair of numbers is in the order of the terminations.", "The slab is bare and stoichiometric. A learned potential (PET-OMat) chose its cut.", "The values leave out spin–orbit coupling.", "The remaining notes are on the crystal's structure and ground state.", "With spin–orbit coupling a gap in r²SCAN is usually too narrow, so it needn't be nearer the real one than the gap without."], "caution": "Some of these results are doubtful; see the notes after them.", "values": {"mean_surface_energy_J_per_m2": null, "ionisation_energy_eV": null, "electron_affinity_eV": null}, "structure": {"cell": {"a": 11.355}, "sites": [["La", "12d", 0.25, 0.5, 0], ["Bi", "8c", 0.2446, 0.2446, 0.2446], ["Bi", "12e", 0.2786, 0, 0], ["O", "24g", 0.1032, 0.1032, 0.3884], ["O", "24g", 0.1359, 0.1359, 0.6621]], "relaxed_in": "r²SCAN", "starting_structure": "a guess, made by putting other elements into another crystal's structure, and relaxing or resizing it with learned potentials", "slab": {"atoms": 120, "thickness_A": 24.1, "surface_cell": {"a": 9.83, "b": 9.83, "gamma": 109.5}}}, "ground_state": {"method": "r²SCAN", "program": "dft", "energy_above_hull_meV_per_atom": 0, "magnetic_order": "none"}, "notes_on_the_results": {"notes": ["As cut, the slab has an electric field inside, from a polar cut or from charge that passes between its sides, and it wasn't relaxed. Another termination of this face needn't have one. Such a field tilts a slab's levels, and makes its energy depend on its thickness. So its figures are unreliable, and none is given as a value.", "The cut breaks 4.4 Bi–O (2.07 to 2.28 Å) and 4.4 La–O (2.40 to 2.73 Å) bonds per nm², besides 2.2 Bi–O (2.80 Å) contacts, for the two new faces together.", "The remaining notes are on the crystal's structure and ground state.", "The ground state's band edges weren't searched for again with spin–orbit coupling, so its gap with that may be too wide.", "Without spin–orbit coupling, a wide gap in r²SCAN of an oxide of Bi is typically within about 10% of the measured edge of absorption."], "on_the_method": {"known_error": "None applies, since it gives no value."}}, "run_times": {"this_property": ["The learned potential PET-OMat, first guess at the structure, which DFT may not use (40 atoms): 7 s on 4 vCPUs (Intel Xeon).", "The learned potential PET-OMat, screening and relaxations of candidate slabs, 6 runs: from 10 s (at most 128 atoms) to 7.5 min (at most 200 atoms, 3 faces) on 16 vCPUs (AMD EPYC), summing to 23 min.", "r²SCAN relaxation in a fixed cell, 4 runs (cell with vacuum): from 66 s (80 atoms, 4 k-points, 9 steps) to 2.5 min (200 atoms, 2 k-points, 7 steps) on 16 vCPUs (AMD EPYC), summing to 7.7 min.", "r²SCAN single point, 15 runs: from 26 s (80 atoms, 4 k-points, cell with vacuum) to 7.2 min (240 atoms, 16 k-points, cell with vacuum) on 16 vCPUs (AMD EPYC), summing to 40 min.", "r²SCAN single point, 4 runs (40 atoms): from 20 s (3×3×3 k-mesh) to 61 s (36 k-points) on 4 vCPUs (AMD EPYC), summing to 2.3 min.", "r²SCAN single point, 2 runs (200 atoms, 24 k-points, cell with vacuum): 7.7 to 9.0 min each on 32 vCPUs (AMD EPYC).", "r²SCAN single point with band energies, 2 runs (bands at 12 k-points, cell with vacuum): 3.4 min (120 atoms, 4 k-points) and 11 min (200 atoms, 6 k-points) on 16 vCPUs (AMD EPYC).", "r²SCAN single point with band energies, 2 runs (40 atoms, bands at 1 k-point): 17 s (2×2×2 k-mesh) and 25 s (3×3×3 k-mesh) on 4 vCPUs (AMD EPYC).", "HSE06 single point with band energies (40 atoms, 2×2×2 k-mesh, bands at 2 k-points): 64 s on 16 vCPUs (AMD EPYC).", "HSE06 single point, 2 runs (cell with vacuum): 4.6 min (120 atoms, 2 k-points) and 4.7 min (80 atoms, 4 k-points) on 16 vCPUs (AMD EPYC).", "Together these used 35 vCPU-hours.", "These runs were for 5 cuts of its faces together."]}}